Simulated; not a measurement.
{"series": "Core-level shifts of the host's atoms around a guest on a site of Ge next to Sb on a site of Ge in rutile GeO₂", "what_changes": "the guest and the charge, and with them at times the shape or the kind of site", "about": "These values are gathered from the members' own records, and the series may have further members that aren't given here. A pair of members is compared in the methods that have both. The methods disagree on it if two put it in opposite orders, each by more than any stated margin, and it's otherwise too close to tell if one is within that margin. Signs are counted likewise. A percentage is null where the mean size is within the margin. Agreement between methods doesn't show that they're right.", "quantities": [{"quantity": "the O 1s shift of any O that is bonded to H, or else of the defect's own O, or else of the one whose bonds it changes most, or if our count of bonds finds none, of the one within 5.5 Å that has the largest initial-state shift, against its own site in the perfect crystal (or, if it's on none, the mean of the sites), in eV", "methods_and_checks": ["Each is a ΔSCF shift in VASP, with a whole core hole, on r²SCAN's structure in a cell of 144 sites, and is positive for a higher binding energy. A small v is a vacancy. This method missed its lab check: r²SCAN's shifts of hosts' atoms were a mean 56% off those measured for the same bonds at surfaces, at interfaces and in films, mostly too large at charged defects and too small at neutral ones, and its shifts of guests were 89% off. That of Si–H in silicon had the wrong sign, and no metal's line was checked."], "members": [{"member": "Al_Ge–Sb_Ge(0)", "note": "The O is on or near a site of its own, 1.9 Å from the nearest part of the defect, and has 1 Ge at 1.89 Å, 1 Al at 1.90 Å and 1 Sb at 1.93 Å.", "r²SCAN": 0.0, "HSE06": -0.01, "PBEsol": -0.01}, {"member": "As_Ge–Sb_Ge(0)", "note": "The O is on or near a site of its own, 1.9 Å from the nearest part of the defect, and has 1 Ge at 1.83 Å, 1 Sb at 1.91 Å and 1 As at 2.14 Å. Another O's initial-state shift in r²SCAN is the other way, +0.35 eV against this one's -0.37.", "r²SCAN": -0.64, "HSE06": -0.71, "PBEsol": -0.54}, {"member": "Ga_Ge–Sb_Ge(0)", "note": "The O is on or near a site of its own, 1.9 Å from the nearest part of the defect, and has 1 Ge at 1.87 Å, 1 Sb at 1.93 Å and 1 Ga at 1.96 Å. Another O's initial-state shift in r²SCAN is the other way, +0.42 eV against this one's -0.06.", "r²SCAN": -0.03, "HSE06": -0.03, "PBEsol": -0.04}], "agreement": {"margin": 0.1, "all methods": {"on_each_member's_sign": {"agree": 1, "disagree": 0, "too_close_to_tell": 2}, "on_each_pair's_order": {"agree": 2, "disagree": 0, "too_close_to_tell": 1}}, "HSE06 against r²SCAN": {"on_each_member's_sign": {"agree": 1, "disagree": 0, "too_close_to_tell": 2}, "on_each_pair's_order": {"agree": 2, "disagree": 0, "too_close_to_tell": 1}, "mean_difference": -0.0267, "mean_absolute_difference_as_percent_of_the_mean_size": 11.9, "mean_absolute_difference_in_changes_between_members_as_percent_of_their_mean_size": 10.9}, "PBEsol against r²SCAN": {"on_each_member's_sign": {"agree": 1, "disagree": 0, "too_close_to_tell": 2}, "on_each_pair's_order": {"agree": 2, "disagree": 0, "too_close_to_tell": 1}, "mean_difference": 0.0267, "mean_absolute_difference_as_percent_of_the_mean_size": 17.9, "mean_absolute_difference_in_changes_between_members_as_percent_of_their_mean_size": 17.2}}}]}